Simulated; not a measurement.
{"material": "I4/mcm CoSn₂(101) on P2₁/c As₂Se₃(010)", "family": "metals on semiconductors and insulators", "design": {"substrate": "As2Se3", "film": "CoSn2", "fit": 1}, "method": "One abrupt interface between two stoichiometric slabs in vacuum, at 0 K, with the film strained to the substrate. Indices are on the axes of each space group's standard setting. Each crystal was relaxed beforehand in r²SCAN+rVV10 in VASP. The learned potential PET-MAD ranked its faces and endings, and with D3 chose the arrangement, and but for magnetic metals and some other magnets set the film's thinning and inner displacements and each slab's far face, which DFT holds as they are. r²SCAN+rVV10 in our DFT code (PAW, 480 eV, dipole correction) relaxed up to 6 Å on each side of the interface, and the same atoms of each slab alone, for up to three pairs of endings. The values are those of the pair with the highest work of separation less the cost of its two cuts, which is the potential's less what the bare slabs gain in DFT. Band edges are those of the unstrained bulk crystals in HSE06, plus any spin–orbit shift from r²SCAN in VASP, lined up by the atoms' potentials in each slab's middle, and followed to the interface along any field there.", "check_against_measurements": {"summary": "The barriers were compared with published measurements on 249 pairs, whatever face was measured and with a pair's two barriers related by its measured gap, and were 0.45 eV off for electrons and 0.53 for holes (root mean square), with the largest misses on wide gaps. Their differences between two substrates under one metal beat predicting none, though for electrons only narrowly without the gaps of over 5 eV, but those between two metals on one substrate didn't: they were 0.44 eV off against 0.38, though 70% of those measured at 0.2 eV or more had the right sign. The works were compared with those of 62 pairs, mostly from liquid drops on ceramics or glass and then raised by 28% (the median by which the solid metals' calculated surface energies exceed their liquids' measured surface tensions), and were 0.76 J/m² too high on average, most of all on nitrides, SiC and diamond, and their differences were worse than predicting none (1.04 against 0.54 J/m²). The dipole is unchecked. Where two metals' barriers were calculated to differ by 0.65 eV or more, the measured difference was typically a third of that, so a ranking of metals is the calculation's, and may not hold in real contacts. The 25 electron barriers that were calculated at 0.6 eV or less, with 1.5 eV or more for holes, were 0.5 eV too low on average. About a fifth of the library was added after this comparison: most of its magnets, ordered alloys and semimetals, every crystal of over 24 atoms, and those with Pr, Nd or a noble gas. Eleven electron barriers with those metals, seven of them Cr's, were then 0.77 eV off, or 0.43 without Cr on BN, which was 2.2 eV too low. Three more were stopped unfinished.", "properties": {"electron barrier": {"bar": "missed, with an error in a change of substrate of 0.63 eV, against a bar of 0.40 and 1.31 for predicting no change", "least_change_taken_as_resolved": "0.65 eV"}, "hole barrier": {"bar": "missed, with an error in a change of substrate of 0.80 eV, against a bar of 0.40 and 1.71 for predicting no change", "least_change_taken_as_resolved": "0.8 eV"}}, "failed": {"a barrier's change between two metals on one substrate": "an error of 0.44 eV, against a bar of 0.40 and 0.38 for predicting no change", "work of separation": "an error in a change of 1.04 J/m², against a bar of 0.45 and 0.54 for predicting no change"}}, "known_limit": "Against measurements of liquid metals on crystals with a gap, this method's works of separation did worse than predicting no change. They are those of ideal, clean faces, and can be many times the measured ones, above all on diamond, SiC and nitrides.", "warnings": ["Nothing tests how far the two crystals would react in time, or whether this interface could be grown. Other faces, endings or oxygen contents can give very different values."], "substrate": {"formula": "As2Se3", "space_group": "P2_1/c", "lattice_lengths_A": [4.306, 9.982, 12.828], "face": "(010)", "cells_in_the_ending": 1, "outer_planes_before_relaxing": "Se₂, As₂Se at 1.0 Å, As₂Se at 2.2 Å, Se₂ at 3.0 Å", "on_the_relaxed_bare_face": "each element's outermost atom lies at a depth of 0.0 Å for Se and 0.8 Å for As", "hse06_gap_eV": 1.96, "r2scan_rvv10_gap_without_spin_orbit_coupling_eV": 1.47, "spin_orbit_coupling_included": true, "bare_ionisation_energy_eV": 5.66, "bare_electron_affinity_eV": 3.69}, "film": {"formula": "CoSn2", "space_group": "I4/mcm", "lattice_lengths_A": [6.29, 6.29, 5.416], "face": "(101)", "cells_in_the_ending": 1, "outer_planes_before_relaxing": "Sn, Co at 0.3 Å, Sn at 0.7 Å, Sn at 2.1 Å", "on_the_relaxed_bare_face": "each element's outermost atom lies at a depth of 0.0 Å for Sn and 0.5 Å for Co", "note": "The lattice lengths are the unstrained crystal's, and the bare levels the strained film's.", "bare_work_function_eV": 4.45}, "fit": "4 cells of CoSn₂(101) on 2 of As₂Se₃(010), with [10-1] along [100], in 104.4 Å² and 172 atoms; the film is strained by +3.8% and −3.7% in the plane and −0.4% along its normal", "values": {"electron_barrier_eV": 0.97, "hole_barrier_eV": 0.99, "work_of_separation_J_per_m2": 0.49, "shortest_distance_across_A": 2.34, "interface_dipole_eV": -0.21}, "standard_errors": {}, "definitions": {"electron_barrier_eV": "The substrate's conduction edge less the Fermi level.", "hole_barrier_eV": "The Fermi level less the substrate's valence edge.", "work_of_separation_J_per_m2": "The energy to part the interface into two relaxed slabs, with the film still strained.", "shortest_distance_across_A": "The shortest distance between an atom of the substrate and one of the film.", "interface_dipole_eV": "How far joining raises the film's levels against the substrate's, from where a common vacuum level puts them."}, "search": ["the learned potential PET-MAD, with D3's dispersion, relaxed 32 placings, and has a work of separation of 0.53 J/m² for this one", "As₂Se₃ ends, before relaxing and in one cell of its face, in Se₂, As₂Se at 1.0 Å, As₂Se at 2.2 Å, Se₂ at 3.0 Å", "CoSn₂ ends, before relaxing and in one cell of its face, in Sn, Co at 0.3 Å, Sn at 0.7 Å, Sn at 2.1 Å"], "other_endings": [], "bonding": "shortest distance across 2.34 Å (Co–As, the film's atom first); contacts within 1.17 times their covalent radii and 0.7 Å of both atoms' shortest: Co–As 1.0 per nm² at 2.34 Å, Co–Se 1.9 per nm² at 2.42–2.45 Å, Sn–Se 2.9 per nm² at 2.87–2.97 Å", "structure": {"cell_A": [[8.613, 0.0, 0.0], [-0.109, 12.122, 0.0], [0.0, 0.0, 50.4]], "symbols": "Se Se As As Se Se As As Se Se Se Se As As Se Se As As Se Se Se Se As As Se Se As As Se Se Se Se As As Se Se As As Se Se Se Se As As Se Se As As Se Se Se Se As As Se Se As As Se Se Se Se As As Se Se As As Se Se Se Se As As Se Se As As Se Se Se Se As As Se Se As As Se Se Se Se As As Se Se As As Se Se Sn Co Sn Sn Co Sn Sn Co Sn Sn Co Sn Sn Co Sn Sn Co Sn Sn Co Sn Sn Co Sn Sn Co Sn Sn Co Sn Sn Co Sn Sn Co Sn Sn Co Sn Sn Co Sn Sn Co Sn Sn Co Sn Sn Co Sn Sn Co Sn Sn Co Sn Sn Co Sn Sn Co Sn Sn Co Sn Sn Co Sn Sn Co Sn", "substrate_atoms": 100, "positions_from_the_learned_potential_A": [[2.31, 10.37, 7.21], [2.38, 4.96, 7.37], [3.85, 12.05, 8.06], [3.94, 3.3, 8.2], [0.33, 7.64, 8.26], [2.53, 1.57, 9.2], [1.75, 9.35, 9.3], [1.75, 6.02, 9.41], [0.17, 11.0, 10.12], [0.22, 4.33, 10.3], [4.12, 7.92, 12.2], [4.18, 1.18, 12.48], [2.62, 6.2, 13.04], [2.61, 2.86, 13.26], [1.81, 10.65, 13.31], [4.01, 4.59, 14.27], [0.4, 8.92, 14.32], [0.52, 0.13, 14.53], [1.97, 7.25, 15.1], [2.02, 1.86, 15.38], [2.17, 10.26, 17.19], [2.23, 4.88, 17.47], [3.68, 11.99, 18.03], [3.8, 3.2, 18.25], [0.18, 7.53, 18.3], [2.39, 1.47, 19.26], [1.59, 9.26, 19.31], [1.58, 5.93, 19.52], [0.02, 10.94, 20.09], [0.07, 4.2, 20.37], [4.12, 7.92, 22.18], [4.18, 1.18, 22.46], [2.62, 6.2, 23.03], [2.61, 2.86, 23.24], [1.81, 10.65, 23.29], [4.01, 4.59, 24.25], [0.4, 8.92, 24.3], [0.52, 0.13, 24.52], [1.97, 7.25, 25.08], [2.02, 1.86, 25.36], [2.61, 10.31, 27.48], [2.57, 5.06, 27.52], [4.04, 12.09, 28.19], [4.16, 3.32, 28.05], [0.45, 7.64, 28.7], [2.7, 1.63, 29.12], [1.86, 9.39, 29.67], [1.91, 5.95, 29.66], [0.29, 11.22, 30.07], [0.38, 4.16, 30.52], [6.62, 10.37, 7.21], [6.69, 4.96, 7.37], [8.16, 12.05, 8.06], [8.25, 3.3, 8.2], [4.64, 7.64, 8.26], [6.84, 1.57, 9.2], [6.05, 9.35, 9.3], [6.05, 6.02, 9.41], [4.48, 11.0, 10.12], [4.52, 4.33, 10.3], [8.43, 7.92, 12.2], [8.48, 1.18, 12.48], [6.92, 6.2, 13.04], [6.91, 2.86, 13.26], [6.11, 10.65, 13.31], [8.32, 4.59, 14.27], [4.71, 8.92, 14.32], [4.82, 0.13, 14.53], [6.28, 7.25, 15.1], [6.33, 1.86, 15.38], [6.48, 10.26, 17.19], [6.53, 4.88, 17.47], [7.99, 11.99, 18.03], [8.1, 3.2, 18.25], [4.49, 7.53, 18.3], [6.7, 1.47, 19.26], [5.9, 9.26, 19.31], [5.89, 5.93, 19.52], [4.33, 10.94, 20.09], [4.38, 4.2, 20.37], [8.43, 7.92, 22.18], [8.48, 1.18, 22.46], [6.92, 6.2, 23.03], [6.91, 2.86, 23.24], [6.11, 10.65, 23.29], [8.32, 4.59, 24.25], [4.71, 8.92, 24.3], [4.82, 0.13, 24.52], [6.28, 7.25, 25.08], [6.33, 1.86, 25.36], [6.68, 10.21, 27.37], [6.9, 5.0, 27.58], [8.21, 12.0, 27.85], [8.34, 3.33, 28.01], [4.7, 7.72, 29.02], [6.94, 1.54, 28.98], [6.32, 9.38, 29.65], [5.99, 6.13, 30.47], [4.83, 11.22, 30.57], [4.75, 4.04, 30.3], [2.78, 4.57, 43.19], [4.76, 6.28, 42.61], [2.3, 7.53, 42.65], [0.56, 5.39, 41.18], [6.64, 6.34, 40.71], [4.08, 5.3, 40.41], [2.41, 7.33, 39.11], [8.49, 6.33, 38.73], [1.6, 4.31, 38.42], [4.3, 5.29, 37.06], [1.69, 6.3, 36.73], [7.74, 5.31, 36.37], [1.82, 4.28, 35.06], [3.6, 6.32, 34.8], [1.06, 7.3, 34.36], [7.89, 5.26, 33.05], [5.42, 6.39, 32.72], [3.04, 5.25, 32.4], [2.72, 10.63, 43.19], [4.81, 0.22, 42.61], [2.36, 1.47, 42.65], [0.5, 11.45, 41.18], [6.7, 0.28, 40.71], [4.02, 11.36, 40.41], [2.46, 1.27, 39.11], [8.54, 0.27, 38.73], [1.55, 10.37, 38.42], [4.23, 11.37, 37.05], [1.73, 0.27, 36.73], [7.67, 11.39, 36.37], [1.73, 10.36, 35.15], [3.58, 0.24, 34.74], [1.04, 1.29, 34.26], [7.85, 11.25, 32.97], [5.41, 0.2, 32.69], [2.66, 11.31, 32.41], [7.11, 1.54, 43.19], [0.48, 3.25, 42.61], [6.64, 4.5, 42.65], [4.89, 2.36, 41.18], [2.37, 3.31, 40.71], [8.41, 2.27, 40.41], [6.74, 4.3, 39.11], [4.21, 3.3, 38.73], [5.94, 1.28, 38.42], [-0.02, 2.27, 37.04], [6.03, 3.27, 36.71], [3.48, 2.27, 36.36], [6.1, 1.26, 34.99], [7.85, 3.27, 34.71], [5.3, 4.22, 34.27], [3.6, 2.13, 32.73], [1.11, 3.43, 32.7], [7.29, 2.03, 32.22], [7.06, 7.6, 43.19], [0.42, 9.31, 42.61], [6.58, 10.56, 42.65], [4.84, 8.42, 41.18], [2.31, 9.37, 40.71], [8.35, 8.33, 40.41], [6.68, 10.36, 39.11], [4.15, 9.36, 38.73], [5.88, 7.34, 38.42], [-0.07, 8.33, 37.07], [5.97, 9.35, 36.74], [3.44, 8.34, 36.4], [6.09, 7.35, 35.04], [7.79, 9.35, 34.78], [5.22, 10.29, 34.29], [3.58, 8.26, 32.83], [1.1, 9.35, 32.9], [7.44, 8.21, 32.3]], "relaxed_positions_A": [[2.31, 10.37, 7.21], [2.38, 4.96, 7.37], [3.85, 12.05, 8.06], [3.94, 3.3, 8.2], [0.33, 7.64, 8.26], [2.53, 1.57, 9.2], [1.75, 9.35, 9.3], [1.75, 6.02, 9.41], [0.17, 11.0, 10.12], [0.22, 4.33, 10.3], [4.12, 7.92, 12.2], [4.18, 1.18, 12.48], [2.62, 6.2, 13.04], [2.61, 2.86, 13.26], [1.81, 10.65, 13.31], [4.01, 4.59, 14.27], [0.4, 8.92, 14.32], [0.52, 0.13, 14.53], [1.97, 7.25, 15.1], [2.02, 1.86, 15.38], [2.17, 10.26, 17.19], [2.23, 4.88, 17.47], [3.68, 11.99, 18.03], [3.8, 3.2, 18.25], [0.18, 7.53, 18.3], [2.39, 1.47, 19.26], [1.59, 9.26, 19.31], [1.58, 5.93, 19.52], [0.02, 10.94, 20.09], [0.07, 4.2, 20.37], [4.12, 7.92, 22.18], [4.18, 1.18, 22.46], [2.62, 6.2, 23.03], [2.61, 2.86, 23.24], [1.81, 10.65, 23.29], [4.01, 4.59, 24.25], [0.4, 8.92, 24.3], [0.52, 0.13, 24.52], [1.97, 7.25, 25.08], [2.02, 1.86, 25.36], [2.62, 10.26, 27.46], [2.55, 5.04, 27.52], [4.03, 12.07, 28.14], [4.17, 3.33, 27.99], [0.47, 7.6, 28.68], [2.68, 1.61, 29.07], [1.89, 9.33, 29.66], [1.9, 5.89, 29.68], [0.35, 11.18, 30.1], [0.36, 4.12, 30.52], [6.62, 10.37, 7.21], [6.69, 4.96, 7.37], [8.16, 12.05, 8.06], [8.25, 3.3, 8.2], [4.64, 7.64, 8.26], [6.84, 1.57, 9.2], [6.05, 9.35, 9.3], [6.05, 6.02, 9.41], [4.48, 11.0, 10.12], [4.52, 4.33, 10.3], [8.43, 7.92, 12.2], [8.48, 1.18, 12.48], [6.92, 6.2, 13.04], [6.91, 2.86, 13.26], [6.11, 10.65, 13.31], [8.32, 4.59, 14.27], [4.71, 8.92, 14.32], [4.82, 0.13, 14.53], [6.28, 7.25, 15.1], [6.33, 1.86, 15.38], [6.48, 10.26, 17.19], [6.53, 4.88, 17.47], [7.99, 11.99, 18.03], [8.1, 3.2, 18.25], [4.49, 7.53, 18.3], [6.7, 1.47, 19.26], [5.9, 9.26, 19.31], [5.89, 5.93, 19.52], [4.33, 10.94, 20.09], [4.38, 4.2, 20.37], [8.43, 7.92, 22.18], [8.48, 1.18, 22.46], [6.92, 6.2, 23.03], [6.91, 2.86, 23.24], [6.11, 10.65, 23.29], [8.32, 4.59, 24.25], [4.71, 8.92, 24.3], [4.82, 0.13, 24.52], [6.28, 7.25, 25.08], [6.33, 1.86, 25.36], [6.73, 10.19, 27.34], [6.86, 4.98, 27.58], [8.24, 11.98, 27.87], [8.3, 3.31, 28.0], [4.71, 7.69, 28.94], [6.94, 1.51, 28.99], [6.31, 9.34, 29.61], [5.98, 6.08, 30.4], [4.82, 11.19, 30.5], [4.7, 4.03, 30.26], [2.75, 4.58, 43.26], [4.73, 6.28, 42.67], [2.28, 7.54, 42.72], [0.53, 5.4, 41.25], [6.62, 6.35, 40.78], [4.05, 5.31, 40.48], [2.38, 7.34, 39.18], [8.46, 6.34, 38.79], [1.58, 4.32, 38.49], [4.27, 5.29, 37.1], [1.67, 6.32, 36.78], [7.72, 5.32, 36.4], [1.78, 4.32, 35.1], [3.57, 6.33, 34.83], [1.07, 7.33, 34.36], [7.9, 5.24, 33.05], [5.44, 6.36, 32.67], [3.08, 5.19, 32.43], [2.7, 10.64, 43.26], [4.79, 0.22, 42.67], [2.33, 1.48, 42.72], [0.48, 11.46, 41.25], [6.67, 0.29, 40.78], [3.99, 11.37, 40.48], [2.43, 1.28, 39.18], [8.51, 0.28, 38.79], [1.52, 10.38, 38.49], [4.2, 11.36, 37.09], [1.69, 0.29, 36.76], [7.64, 11.39, 36.4], [1.7, 10.36, 35.18], [3.57, 0.25, 34.8], [1.03, 1.32, 34.29], [7.81, 11.24, 32.99], [5.33, 0.17, 32.65], [2.76, 11.27, 32.5], [7.08, 1.55, 43.26], [0.45, 3.25, 42.67], [6.61, 4.51, 42.72], [4.87, 2.36, 41.25], [2.34, 3.32, 40.78], [8.38, 2.28, 40.48], [6.71, 4.31, 39.18], [4.18, 3.31, 38.79], [5.91, 1.29, 38.49], [-0.05, 2.28, 37.08], [6.01, 3.29, 36.76], [3.44, 2.28, 36.41], [6.06, 1.27, 35.02], [7.8, 3.27, 34.74], [5.29, 4.24, 34.3], [3.59, 2.12, 32.77], [1.13, 3.44, 32.71], [7.28, 2.01, 32.29], [7.03, 7.61, 43.26], [0.4, 9.31, 42.67], [6.55, 10.57, 42.72], [4.81, 8.43, 41.25], [2.28, 9.38, 40.78], [8.33, 8.34, 40.48], [6.66, 10.37, 39.18], [4.13, 9.37, 38.79], [5.85, 7.35, 38.49], [-0.09, 8.33, 37.1], [5.95, 9.36, 36.77], [3.42, 8.34, 36.44], [6.07, 7.36, 35.03], [7.8, 9.35, 34.79], [5.21, 10.3, 34.31], [3.61, 8.22, 32.84], [1.09, 9.4, 32.83], [7.47, 8.16, 32.31]], "largest_force_eV_per_A": 0.034}, "run_times": ["structure search with the learned potential PET-MAD and D3 (172 atoms): 403 s on 16 vCPUs (AMD EPYC).", "r²SCAN+rVV10 potentials and edges of a bulk crystal in our DFT code (20 atoms): 7 s on 16 vCPUs (AMD EPYC).", "HSE06 band edges of a bulk crystal in our DFT code (20 atoms): 35 s on 16 vCPUs (AMD EPYC).", "r²SCAN+rVV10 relaxation of a slab in our DFT code, 3 runs (72 to 172 atoms): 133 to 954 s each on 16 vCPUs (AMD EPYC, Intel Xeon).", "r²SCAN+rVV10 single point of a slab in our DFT code (172 atoms): 445 s on 60 vCPUs (AMD EPYC).", "r²SCAN+rVV10 single point of a slab in our DFT code, 2 runs (72 to 100 atoms): 126 to 208 s each on 16 vCPUs (AMD EPYC)."]}